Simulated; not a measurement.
{"formula": "MgTh8S17", "space_group": "C2/m", "property": "Bader charges", "method": {"name": "r²SCAN, with Bader's analysis of the density", "program": "our DFT code", "known_error": "In our tests on over 100 crystals, our DFT code's and VASP's mean charges of an element differed by 0.01 e in the median, and by about 0.3 e at most, in perchlorates, where our DFT code's match a calculation with all the electrons."}, "notes": ["Sites are numbered by element in the order of the structure's list, and are given only where an element's atoms differ by 0.05 e or more.", "A Bader charge is not an oxidation state: in a salt it's usually smaller, and in an alloy it also counts how the atoms share the space.", "Our own script averages the atoms' charges, and gives any maximum of the density on a bond between two like atoms of a non-metal or metalloid to those atoms.", "The values leave out spin–orbit coupling.", "The remaining notes are on the crystal's structure and ground state.", "The gap in r²SCAN is typically 20 to 30% too narrow, by our tests."], "structure": {"cell": {"a": 13.757, "b": 8.664, "c": 10.812, "beta": 101.26}, "sites": [["Mg", "2a", 0, 0, 0], ["Th", "4i", 0.2053, 0, 0.4549], ["Th", "4i", 0.3136, 0, 0.9755], ["Th", "8j", 0.056, 0.2448, 0.7048], ["S", "2c", 0, 0, 0.5], ["S", "4i", 0.0603, 0, 0.2298], ["S", "4i", 0.2062, 0, 0.7188], ["S", "4i", 0.3053, 0, 0.2454], ["S", "4i", 0.4773, 0, 0.8308], ["S", "8j", 0.1273, 0.3029, 0.4708], ["S", "8j", 0.1344, 0.1942, 0.9637]], "relaxed_in": "r²SCAN", "starting_structure": "a guess, made by putting other elements into another crystal's structure, and relaxing or resizing it with learned potentials"}, "values": {"mean_charges_e": {"Mg": 1.7, "Th": 2.4, "S": -1.23}, "charges_of_unlike_sites_e": {"S1": -1.2, "S2": -1.27, "S3": -1.22, "S4": -1.22, "S5": -1.21, "S6": -1.21, "S7": -1.26}, "mean_basin_volumes_Å3": {"Mg": 5.5, "Th": 20.3, "S": 27.3}}, "ground_state": {"method": "r²SCAN", "program": "our DFT code", "energy_above_hull_meV_per_atom": 0, "magnetic_order": "none"}, "run_times": {"this_property": ["Our DFT code, r²SCAN single point with Bader charges (26 atoms, 72 k-points): 26 s on 16 vCPUs (Intel Xeon)."]}}